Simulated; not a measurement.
{"reaction": "AlF2I + HI → AlFI2 + HF", "what": "Protolysis in the gas: the I of HI takes the place of F on Al, and that leaves with its H.", "about": "One reaction of two uncharged molecules in the gas. The first is a precursor for atomic layer or chemical vapour deposition, a fragment of one or the product of its earlier exchanges, and the other a co-reactant, etchant, by-product or radical that it may meet. Such reactions run where doses overlap, and are only analogues of those on a surface. The reaction was listed by rule, so the same pair may react faster in another way, and its molecules may never have been made. Each is taken as a monomer, though some, such as BH3 and many of Al's, dimerise. Formulas show which atoms are joined, and no multiple bonds.", "method": {"program": "PySCF 2.15.1, in Gaussian basis sets with density fitting. Elements beyond Kr have scalar-relativistic core potentials, and lighter ones no relativity.", "search": "The learned potential OrbMol-v2 searched each molecule's shapes, conformers and spins. It sought the path from random guesses with the bonds half made, and by drawing the free molecules together, and followed each saddle down on both sides. Isomers of one complex are taken to interconvert freely.", "structures": "The lowest few forms of each molecule and the lowest path's saddles were relaxed in ωB97X-D3(BJ), in def2-TZVP with def2-SVP on C and H. So were that path's intermediates, and the reactants' complex and the deepest one where the potential binds them by over 34 kJ/mol, in one whole spin. That functional also gave the harmonic vibrations (by finite differences), the dipoles, the Mayer bond orders and the Hirshfeld charges, whose free atoms are spherical, spin-restricted Hartree–Fock ones.", "energies": "Single points on those structures in def2-TZVPD, with no counterpoise correction. ωB97M-V is the main method, and each molecule has the spin that is lowest in it. Open shells are unrestricted, and so is a singlet saddle, pair's complex or molecule with a partly filled d shell, where ωB97X-D3(BJ) finds that lower. Those states were tested for stability only in that functional, from which the others start. The d⁰ molecules of Cr, Ru and Os were tested too, unless a doubt says otherwise, but are taken as open shells only where all four functionals prefer that by 8 kJ/mol or more, since exact exchange favours it. Other singlet molecules are restricted and untested. r²SCAN has no exact exchange, and usually puts barriers too low. Spin–orbit coupling is left out, but for the levels of free O, OH and halogen atoms, which are from separate first-order PBE0 runs in our DFT code.", "CCSD(T)": "On restricted Hartree–Fock orbitals with a frozen core, in def2-TZVPP, plus MP2's change on going to def2-QZVPP. It isn't extrapolated to a complete basis. Transition metals' outer s and p shells, and the d shells of Ga to Br and In to I, are correlated in these valence bases with no counterpoise correction, which overbinds their saddles and complexes (by up to 26 kJ/mol, or 39%, in a few tests in MP2).", "thermal_terms": "Ideal gases at 1 bar, of rigid rotors with unscaled harmonic vibrations, each in one conformer. The entropy of modes under about 100 cm⁻¹ is damped by Grimme's formula. All the methods share these terms.", "rates": "Transition-state theory from the free reactants over each saddle, with Eckart's tunnelling. That is in series with their meeting, as hard spheres 5 Å across, and with the products' parting, by detailed balance with such a meeting (or for a single product, with its falling apart at kT/h). They're forward rates, in the limit of high pressure, with any complex in a steady state. An error of 10 kJ/mol changes one eightfold at 300 °C. The shared entropies' error can be tenfold too, and isn't in the spread."}, "known_errors": ["Against measurements on small molecules, ωB97M-V missed three of our five marks. Its reaction enthalpies are off by 7 kJ/mol on average (8%) in 27 cases with no transition metal, which passed, and by 20 (24%) in 14 with one, which missed. Its 16 rates of abstraction are off threefold on average, which passed. Its 12 other rates are off twentyfold, and their changes between like cases by 106%, which missed. The worst are its only two of transition metals: Ti(NMe2)4 with NH3 is ten million times too slow, for no known reason, and Fe(CO)4 with H2, which changes spin, 20,000 times too fast. Its 20 activation energies are off by 7 kJ/mol (42%), which missed. In that order CCSD(T), which lacks that Ti case, is off by 6%, 16%, elevenfold, eightfold and 21%. Four more cases have no calculated rate. Nearly all the rates are of silanes and germanes, and none is of Mo, W, Ru, Rh or Ir, nor of an exchange between centres, a silylation, an addition to an oxo or a transfer of O.", "In 47 random cases with a rate, most of them small, a separate search from other random starts gave one over ten times higher in 1 (2%), by 300,000 times, and over ten times lower in 2.", "DFT refines only the potential's lowest saddle for a stage, unless that fails. "], "molecules": {"AlF2I": {"spin": "singlet", "reacting_bonds": ["Al–F 1.64 Å, order 1.14"], "charges_e": ["Al +0.67"], "dipole_D": 1.06, "symmetry_number": 2}, "HI": {"spin": "singlet", "reacting_bonds": ["H–I 1.61 Å, order 0.99"], "dipole_D": 0.51, "symmetry_number": 1}, "AlFI2": {"spin": "singlet", "reacting_bonds": ["Al–I 2.42 Å, order 1.28"], "charges_e": ["Al +0.50"], "dipole_D": 0.93, "symmetry_number": 2}, "HF": {"spin": "singlet", "reacting_bonds": ["H–F 0.93 Å, order 0.97"], "dipole_D": 1.9, "symmetry_number": 1}}, "reaction_enthalpy_at_298_K_kJ_mol": {"ωB97M-V": 38.1, "PW6B95-D3(BJ)": 33.6, "PBE0-D3(BJ)": 26.4, "r²SCAN-D4": 38.8, "CCSD(T)": 36.6, "range": "12.4 kJ/mol, 36% of their mean size", "signs": "agree"}, "of_which_zero_point_kJ_mol": 6.1, "reaction_entropy_at_298_K_J_mol_K": -3.8, "ωB97M-V_reaction_free_energy_at_1_bar_kJ_mol": {"100 °C": 39.7, "200 °C": 40.4, "300 °C": 41.0, "400 °C": 41.7}, "paths": [{"whole_spin": "singlet", "tries": 192, "path": "The lowest found. A lower one may exist.", "stages": [{"saddle_between": "the reactants' complex and the products' complex, by descents in DFT", "imaginary_mode_cm-1": "784i", "enthalpy_over_the_free_reactants_at_298_K_kJ_mol": {"ωB97M-V": 1.1, "PW6B95-D3(BJ)": -3.8, "PBE0-D3(BJ)": -14.3, "r²SCAN-D4": -16.2, "CCSD(T)": 4.6, "range": "20.8 kJ/mol, 260% of their mean size", "signs": "differ"}, "of_which_zero_point_kJ_mol": 0.1, "entropy_at_298_K_J_mol_K": -140.9, "parting": ["Al–F 1.77 Å, order 0.75", "H–I 1.81 Å, order 0.61"], "forming": ["Al–I 2.66 Å, order 0.67", "H–F 1.30 Å, order 0.28"], "charge_on_the_first_reactants_atoms_e": -0.16, "structure_Å": "Al 0.00 0.00 0.00; F 0.56 1.63 0.40; F 0.01 -0.25 -1.63; I 0.73 -1.73 1.54; I -2.31 1.12 0.69; H -0.68 1.90 0.67"}], "lowest_complexes_found": [{"what": "the reactants' complex", "enthalpy_over_the_free_reactants_at_298_K_kJ_mol": {"ωB97M-V": -35.0, "PW6B95-D3(BJ)": -38.7, "PBE0-D3(BJ)": -40.2, "r²SCAN-D4": -38.0, "range": "5.2 kJ/mol, 14% of their mean size", "signs": "agree"}, "entropy_at_298_K_J_mol_K": -122.7, "parting": ["Al–F 1.65 Å, order 1.10", "H–I 1.61 Å, order 0.96"], "forming": ["Al–I 2.76 Å, order 0.44", "H–F 3.60 Å, order 0.00"], "charge_on_the_first_reactants_atoms_e": -0.31}]}], "rates": {"°C": [100, 200, 300, 400], "log10_rate_constant_cm3_per_molecule_and_s": {"ωB97M-V": [-14.9, -14.0, -13.7, -13.5], "PW6B95-D3(BJ)": [-14.3, -13.5, -13.3, -13.2], "PBE0-D3(BJ)": [-13.2, -12.6, -12.4, -12.4], "r²SCAN-D4": [-15.0, -13.8, -13.0, -12.6], "CCSD(T)": [-14.9, -14.3, -14.0, -13.8], "range": [1.8, 1.7, 1.6, 1.4]}, "ωB97M-V_log10_chance_per_collision": [-5.3, -4.5, -4.2, -4.1], "ωB97M-V_limited_at_300_°C_by": "a saddle", "ωB97M-V_tunnelling_factor_at_the_highest_saddle": [1.0, 1.0, 1.0, 1.0]}, "run_times": ["search over shapes, conformers and spins, with the learned potential OrbMol-v2, 4 runs (2 to 4 atoms): 7 to 15 s each on 4 vCPUs (AMD EPYC, Intel Xeon).", "ωB97X-D3(BJ) relaxations and vibrations, and single points in four functionals, in PySCF, 3 runs (2 to 4 atoms): 10 to 101 s each on 4 vCPUs (AMD EPYC).", "ωB97X-D3(BJ) relaxations and vibrations, and single points in four functionals, in PySCF (4 atoms): 112 s on 8 vCPUs (AMD EPYC).", "search for a reaction's path, with the learned potential OrbMol-v2, 2 runs (6 atoms): 115 to 166 s each on 16 vCPUs (AMD EPYC).", "ωB97X-D3(BJ) saddle search and vibrations, and single points in four functionals, in PySCF (6 atoms): 867 s on 8 vCPUs (AMD EPYC).", "ωB97X-D3(BJ) relaxation of a complex, its vibrations, and single points in four functionals, in PySCF (6 atoms): 231 s on 8 vCPUs (AMD EPYC).", "CCSD(T) in a triple-zeta basis, and MP2 in that and a quadruple-zeta one, in PySCF, 3 runs (4 to 6 atoms): 117 to 440 s each on 8 vCPUs (AMD EPYC).", "CCSD(T) in a triple-zeta basis, and MP2 in that and a quadruple-zeta one, in PySCF, 2 runs (2 atoms): 4 to 5 s each on 4 vCPUs (AMD EPYC)."]}